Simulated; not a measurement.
{"what": "One N atom of 25 eV hits bare monoclinic HfO₂(-111), along the normal, as an ion from a plasma would", "aimed_at": "a point 0.1 Å from the highest Hf atom", "series": "Other records change one of the energy, the projectile, the angle, the aim and the surface.", "method": "Born–Oppenheimer dynamics on r²SCAN forces from plane-wave PAW DFT in VASP, at a cutoff of 400 eV, with the PAW files O_GW_new, Hf_sv_GW and N_GW_new, the Γ point, Gaussian smearing of 0.08 eV and no dipole correction. Our script moved the atoms by velocity Verlet, with a varying time step. The slab was relaxed in r²SCAN, to forces of 0.03 eV/Å, and starts at rest, with no thermal or zero-point motion. The N arrives as a neutral atom with 25 eV far from the surface, and stands for an ion that has been neutralised on its way in. It starts spin-polarised, and the total spin is free to change. A lower spin is tried as it nears an atom, and is taken once it's the lower state, with the difference going into the projectile's motion. The atoms at the slab's back are on weak springs, with friction and a mass of at least 16 daltons, so that they take up the shock as a deep solid would. Atoms over 4.6 Å to the side of the first contact have a weaker friction, which takes up what would have spread sideways, unless the projectile has touched them or they're off their sites. Spin-polarised states are tried as atoms come loose. They're also tried every 70 steps while a bond is broken. From 30 fs on, up to 32 more trials come every four steps while a recoil of B, C, N, O, S, Se, Mo or W that has been torn from its bonds has no moment, or has come back with a high spin (when a lower one is tried), and up to 20 of them every ten steps while a bond is broken and there's no spin. A torn recoil counts as loose. If a trial's state is lower, and the atom or group that gains the moment is loose, that gets the difference back as motion, having been pulled back by too high a state. Otherwise the difference is lost. Whatever comes clear of the slab is taken out of the cell, and its energy is corrected for the rest of its way by calculating it and the slab apart. The run ends 60 fs after the last atom had 1 eV or was on its way out, or at a limit of time or steps. It goes on for up to 510 fs after the hardest collision while a halogen, or a projectile heavier than He, is driven in and most of the energy is potential, since it may then rebound. If a bond has changed, an atom other than H is over 2 Å from its place, or the slab has gained or lost an atom, it's then relaxed with its back held, which is a sudden quench.", "surface": "The slab was cut from the bulk crystal, with 3 trilayers, of which the lowest is held. Its back is bare and relaxed. For this impact it was thickened by 3.2 Å of its crystal. The cell is Hf₄₈O₉₆, over 131 Å², and 12.0 Å thick. Here only 27 atoms count as its back, and the rest are free.", "known_errors": "This is one trajectory, and no yield or mean. The first collision changes smoothly with the aim and the energy, but what leaves and what damage stays can change wholly with a shift of a few tenths of an Å, as a real surface's vibrations would bring. The surface is undamaged, where one under a plasma is soon disordered. The electrons stay in their ground state, so an ion's neutralisation energy and any heating of the electrons are left out. Along the part of its path that lies no more than 1 Å outside the slab, Lindhard and Scharff's formula puts the projectile's loss to them at 0.7 eV (3% of its energy), which is only a rough guide for so slow an atom, and ignores the slab's gap, which should lessen it. A real atom needs spin–orbit coupling to change its total spin, and so may well keep it through a collision in which this one loses it. The usual cells' sizes and frictions were tested with the learned potential NEP89 and a ZBL repulsion, on 780 impacts of Ar at 25 to 75 eV on 13 surfaces, against cells of about 800 to 1,500 atoms, which for the amorphous ones were wider but no deeper. The projectile's fate was the same in 97%, and the energy that it kept differed by a mean 0.4% of the impact's. Where either cell lost an atom off its top, both lost as many in about 70%. The counts of broken bonds differed by 28% of their mean. This sort of impact hasn't been checked against measurements.", "depths": "Depths count down from the host's top, which is the highest atom of its own elements in the slab at rest, outside any loose molecule, and are negative above that. Bonds are judged by distance.", "first_atoms_near_the_line_of_flight_in_r²SCAN": [{"atom": "O", "depth_Å": 0.0, "off_the_line_by_Å": 1.69, "bonded_to": "2 Hf", "its_shortest_bond_Å": 1.97, "Bader_charge_e": -1.19}, {"atom": "Hf", "depth_Å": 0.9, "off_the_line_by_Å": 0.1, "bonded_to": "6 O", "its_shortest_bond_Å": 1.97, "Bader_charge_e": 2.62}, {"atom": "O", "depth_Å": 2.5, "off_the_line_by_Å": 1.15, "bonded_to": "3 Hf", "its_shortest_bond_Å": 2.0, "Bader_charge_e": -1.28}, {"atom": "O", "depth_Å": 2.18, "off_the_line_by_Å": 1.94, "bonded_to": "4 Hf", "its_shortest_bond_Å": 2.11, "Bader_charge_e": -1.36}], "the_hardest_collision": {"about": "The step with the greatest force on the projectile, before anything had left. Its potential energy counts from the slab at rest and the projectile far away, and is a single point in each method on r²SCAN's structures.", "fs": 18.0, "depth_Å": -0.28, "nearest_atom": "Hf", "distance_Å": 1.21, "r²SCAN_force_eV_per_Å": 86.7, "the_projectile's_kinetic_energy_eV": 0.34, "potential_energy_eV": {"r²SCAN": 23.01, "r²SCAN+rVV10": 22.91, "PBEsol": 21.86, "RPBE": 23.29}, "the_methods'_spread": "1.43 eV, which is 6% of the impact's energy"}, "starting_structure": {"about": "36 atoms at and beneath the first contact, relaxed in r²SCAN. All places are in Cartesian Å, with x and y from the aim, and z from the host's top. The line of flight crosses x = y = 0 at z = -0.90.", "cell": [[11.87, 0.0, 0.0], [-4.945, 11.033, 0.0], [0.0, 0.0, 26.0]], "r²SCAN_gap_on_these_k-points_eV": 4.42, "atoms": ["O 1.43 -0.90 0.00", "O -4.18 2.77 0.00", "O -1.24 1.86 -0.44", "O 4.37 -1.82 -0.44", "O -1.31 -1.90 -0.56", "O 4.96 1.78 -0.56", "Hf -0.09 -0.03 -0.90", "O 1.19 1.65 -0.96", "O 1.32 -3.39 -1.17", "O -4.29 0.29 -1.17", "O 1.98 3.97 -1.17", "Hf -0.04 3.39 -1.18", "Hf -0.70 -3.96 -1.18", "Hf 2.52 -1.72 -1.43", "Hf -3.09 1.96 -1.43", "Hf -3.16 -1.50 -1.48", "Hf 3.10 2.18 -1.48", "O 3.52 0.17 -1.97", "O -2.08 3.85 -1.97", "O -2.74 -3.51 -1.97", "O -1.94 0.07 -2.18", "O 3.67 -3.60 -2.18", "O 0.83 -0.79 -2.50", "O 0.01 3.03 -3.14", "O -0.65 -4.32 -3.14", "O 2.71 2.11 -3.54", "O -3.55 -1.57 -3.54", "O 2.85 -1.68 -3.76", "O -2.75 2.00 -3.76", "Hf 3.87 0.24 -4.08", "O -1.13 -1.82 -4.22", "Hf -2.24 0.02 -4.30", "Hf 0.82 -1.23 -4.49", "O -0.31 0.59 -4.62", "Hf 0.96 2.17 -4.77", "O 2.11 0.34 -5.28"]}, "run_times": ["r²SCAN relaxation in VASP (144 atoms): 2,528 s on 32 vCPUs (Intel Xeon).", "single points of a free atom or molecule in VASP, in several spin states (r²SCAN) (1 atoms): 36 s on 16 vCPUs (AMD EPYC).", "a leg of a r²SCAN trajectory in VASP, 7 runs (145 atoms): 4,280 to 8,878 s each on 32 vCPUs (AMD EPYC, Intel Xeon).", "single points in VASP (r²SCAN, r²SCAN+rVV10, PBEsol, RPBE), 2 runs (144 to 145 atoms): 798 to 969 s each on 32 vCPUs (AMD EPYC, Intel Xeon).", "single points of a free atom or molecule in VASP, in several spin states (r²SCAN, r²SCAN+rVV10, PBEsol, RPBE) (1 atoms): 65 s on 16 vCPUs (AMD EPYC).", "r²SCAN relaxation in VASP, after an impact (144 atoms): 2,487 s on 32 vCPUs (AMD EPYC).", "r²SCAN single point in VASP, with Bader's charges by critic2 (144 atoms): 340 s on 32 vCPUs (Intel Xeon)."]}